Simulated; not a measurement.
{"material": "P6/mmm ZrB₂(11-20) on P-3m1 Cs₂PtC₂(10-10)", "family": "metals on semiconductors and insulators", "design": {"substrate": "Cs2PtC2", "film": "ZrB2", "fit": 1}, "method": "One abrupt interface between two stoichiometric slabs in vacuum, at 0 K, with the film strained to the substrate. Indices are on the axes of each space group's standard setting. Each crystal was relaxed beforehand in r²SCAN+rVV10 in VASP. The learned potential PET-MAD ranked its faces and endings, and with D3 chose the arrangement, and but for magnetic metals and some other magnets set the film's thinning and inner displacements and each slab's far face, which DFT holds as they are. r²SCAN+rVV10 in our DFT code (PAW, 480 eV, dipole correction) relaxed up to 6 Å on each side of the interface, and the same atoms of each slab alone, for up to three pairs of endings. The values are those of the pair with the highest work of separation less the cost of its two cuts, which is the potential's less what the bare slabs gain in DFT. Band edges are those of the unstrained bulk crystals in HSE06, plus any spin–orbit shift from r²SCAN in VASP, lined up by the atoms' potentials in each slab's middle, and followed to the interface along any field there.", "check_against_measurements": {"summary": "The barriers were compared with published measurements on 249 pairs, whatever face was measured and with a pair's two barriers related by its measured gap, and were 0.45 eV off for electrons and 0.53 for holes (root mean square), with the largest misses on wide gaps. Their differences between two substrates under one metal beat predicting none, though for electrons only narrowly without the gaps of over 5 eV, but those between two metals on one substrate didn't: they were 0.44 eV off against 0.38, though 70% of those measured at 0.2 eV or more had the right sign. The works were compared with those of 62 pairs, mostly from liquid drops on ceramics or glass and then raised by 28% (the median by which the solid metals' calculated surface energies exceed their liquids' measured surface tensions), and were 0.76 J/m² too high on average, most of all on nitrides, SiC and diamond, and their differences were worse than predicting none (1.04 against 0.54 J/m²). The dipole is unchecked. Where two metals' barriers were calculated to differ by 0.65 eV or more, the measured difference was typically a third of that, so a ranking of metals is the calculation's, and may not hold in real contacts. The 25 electron barriers that were calculated at 0.6 eV or less, with 1.5 eV or more for holes, were 0.5 eV too low on average. About a fifth of the library was added after this comparison: most of its magnets, ordered alloys and semimetals, every crystal of over 24 atoms, and those with Pr, Nd or a noble gas. Eleven electron barriers with those metals, seven of them Cr's, were then 0.77 eV off, or 0.43 without Cr on BN, which was 2.2 eV too low. Three more were stopped unfinished.", "properties": {"electron barrier": {"bar": "missed, with an error in a change of substrate of 0.63 eV, against a bar of 0.40 and 1.31 for predicting no change", "least_change_taken_as_resolved": "0.65 eV"}, "hole barrier": {"bar": "missed, with an error in a change of substrate of 0.80 eV, against a bar of 0.40 and 1.71 for predicting no change", "least_change_taken_as_resolved": "0.8 eV"}}, "failed": {"a barrier's change between two metals on one substrate": "an error of 0.44 eV, against a bar of 0.40 and 0.38 for predicting no change", "work of separation": "an error in a change of 1.04 J/m², against a bar of 0.45 and 0.54 for predicting no change"}}, "known_limit": "Against measurements of liquid metals on crystals with a gap, this method's works of separation did worse than predicting no change. They are those of ideal, clean faces, and can be many times the measured ones, above all on diamond, SiC and nitrides.", "warnings": ["Nothing tests how far the two crystals would react in time, or whether this interface could be grown. Other faces, endings or oxygen contents can give very different values."], "caution": "Some of these results are doubtful; see the notes after them.", "substrate": {"formula": "Cs2PtC2", "space_group": "P-3m1", "lattice_lengths_A": [5.638, 5.638, 5.199], "face": "(10-10)", "cells_in_the_ending": 1, "outer_planes_before_relaxing": "Cs, PtC₂ at 1.6 Å", "on_the_relaxed_bare_face": "each element's outermost atom lies at a depth of 0.0 Å for Cs, 1.5 Å for C and 1.5 Å for Pt", "hse06_gap_eV": 1.51, "r2scan_rvv10_gap_without_spin_orbit_coupling_eV": 1.31, "spin_orbit_coupling_included": true, "bare_ionisation_energy_eV": 1.81, "bare_electron_affinity_eV": 0.3}, "film": {"formula": "ZrB2", "space_group": "P6/mmm", "lattice_lengths_A": [3.165, 3.165, 3.547], "face": "(11-20)", "cells_in_the_ending": 1, "outer_planes_before_relaxing": "ZrB₂, ZrB₂ at 1.6 Å", "on_the_relaxed_bare_face": "each element's outermost atom lies at a depth of 0.0 Å for Zr and 0.2 Å for B", "note": "The lattice lengths are the unstrained crystal's, and the bare levels the strained film's.", "bare_work_function_eV": 4.26}, "fit": "3 cells of ZrB₂(11-20) on 2 of Cs₂PtC₂(10-10), with [1-100] along [1-210], in 58.6 Å² and 122 atoms; the film is strained by +2.9% and −2.3% in the plane and +0.5% along its normal", "values": {"electron_barrier_eV": 0.19, "hole_barrier_eV": 1.32, "work_of_separation_J_per_m2": 0.91, "shortest_distance_across_A": 2.63, "interface_dipole_eV": 3.78}, "standard_errors": {}, "definitions": {"electron_barrier_eV": "The substrate's conduction edge less the Fermi level.", "hole_barrier_eV": "The Fermi level less the substrate's valence edge.", "work_of_separation_J_per_m2": "The energy to part the interface into two relaxed slabs, with the film still strained.", "shortest_distance_across_A": "The shortest distance between an atom of the substrate and one of the film.", "interface_dipole_eV": "How far joining raises the film's levels against the substrate's, from where a common vacuum level puts them."}, "search": ["the learned potential PET-MAD, with D3's dispersion, relaxed 32 placings, and has a work of separation of 1.01 J/m² for this one", "Cs₂PtC₂ ends, before relaxing and in one cell of its face, in Cs, PtC₂ at 1.6 Å", "ZrB₂ ends, before relaxing and in one cell of its face, in ZrB₂, ZrB₂ at 1.6 Å"], "other_endings": [], "bonding": "shortest distance across 2.63 Å (Zr–C, the film's atom first); contacts within 1.17 times their covalent radii and 0.7 Å of both atoms' shortest: Zr–C 3.4 per nm² at 2.63–2.79 Å, B–Cs 10.2 per nm² at 2.90–3.17 Å, Zr–Pt 5.1 per nm² at 2.97–3.16 Å", "structure": {"cell_A": [[0.0, 5.638, 0.0], [-10.397, 0.0, 0.0], [0.0, 0.0, 50.4]], "symbols": "Cs Pt C C Cs Cs Pt C C Cs Cs Pt C C Cs Cs Pt C C Cs Cs Pt C C Cs Cs Pt C C Cs Cs Pt C C Cs Cs Pt C C Cs Cs Pt C C Cs Cs Pt C C Cs Zr B B Zr B B Zr B B Zr B B Zr B B Zr B B Zr B B Zr B B Zr B B Zr B B Zr B B Zr B B Zr B B Zr B B Zr B B Zr B B Zr B B Zr B B Zr B B Zr B B Zr B B Zr B B Zr B B Zr B B", "substrate_atoms": 50, "positions_from_the_learned_potential_A": [[-1.59, 2.84, 7.52], [-4.91, 0.01, 9.08], [-1.68, 0.01, 9.11], [-2.94, 0.01, 9.09], [-3.77, 2.82, 10.76], [-1.44, 5.64, 12.33], [-5.2, 2.82, 13.96], [-1.96, 2.82, 13.96], [-3.23, 2.82, 13.96], [-3.76, 0.0, 15.59], [-1.44, 2.82, 17.21], [-5.2, 0.0, 18.84], [-1.96, 0.0, 18.84], [-3.23, 0.0, 18.84], [-3.76, 2.82, 20.47], [-1.44, 5.64, 22.1], [-5.2, 2.82, 23.72], [-1.96, 2.82, 23.72], [-3.23, 2.82, 23.72], [-3.81, 5.63, 25.4], [-1.49, 2.81, 26.74], [-5.67, 5.61, 29.06], [-2.43, 5.61, 28.79], [-3.7, 5.61, 28.85], [-3.82, 2.79, 29.38], [-6.79, 2.84, 7.52], [-10.11, 0.01, 9.08], [-6.88, 0.01, 9.11], [-8.14, 0.01, 9.09], [-8.97, 2.82, 10.76], [-6.64, 5.64, 12.33], [0.0, 2.82, 13.96], [-7.16, 2.82, 13.96], [-8.43, 2.82, 13.96], [-8.96, 0.0, 15.59], [-6.64, 2.82, 17.21], [0.0, 0.0, 18.84], [-7.16, 0.0, 18.84], [-8.43, 0.0, 18.84], [-8.96, 2.82, 20.47], [-6.64, 5.64, 22.1], [0.0, 2.82, 23.72], [-7.16, 2.82, 23.72], [-8.43, 2.82, 23.72], [-8.93, 5.63, 25.41], [-6.59, 2.8, 26.95], [-0.48, 5.61, 28.81], [-7.63, 5.61, 28.96], [-8.89, 5.6, 28.86], [-9.4, 2.78, 29.18], [-0.27, 2.78, 42.88], [-2.0, 0.84, 42.76], [-2.0, 4.73, 42.76], [-0.27, 5.6, 41.27], [-2.0, 3.72, 41.29], [-2.0, 1.85, 41.29], [-0.27, 2.78, 39.69], [-2.0, 0.91, 39.67], [-2.0, 4.66, 39.67], [-0.27, 5.6, 38.09], [-2.0, 3.73, 38.09], [-2.0, 1.84, 38.09], [-0.27, 2.78, 36.51], [-2.0, 0.91, 36.5], [-2.0, 4.66, 36.5], [-0.27, 5.6, 34.91], [-2.0, 3.74, 34.93], [-2.0, 1.84, 34.93], [-0.27, 2.79, 33.34], [-2.0, 0.89, 33.29], [-2.0, 4.68, 33.29], [-0.26, 5.6, 31.62], [-1.99, 3.65, 31.87], [-1.99, 1.92, 31.88], [-3.73, 2.78, 42.88], [-5.47, 0.84, 42.76], [-5.47, 4.73, 42.76], [-3.73, 5.6, 41.27], [-5.46, 3.72, 41.29], [-5.47, 1.85, 41.29], [-3.73, 2.78, 39.69], [-5.47, 0.91, 39.67], [-5.46, 4.66, 39.67], [-3.73, 5.6, 38.09], [-5.47, 3.73, 38.09], [-5.46, 1.84, 38.09], [-3.73, 2.78, 36.51], [-5.46, 0.91, 36.5], [-5.46, 4.66, 36.5], [-3.73, 5.6, 34.9], [-5.46, 3.74, 34.93], [-5.46, 1.83, 34.93], [-3.73, 2.78, 33.32], [-5.47, 0.88, 33.28], [-5.47, 4.69, 33.28], [-3.73, 5.6, 31.57], [-5.48, 3.64, 31.89], [-5.48, 1.92, 31.9], [-7.2, 2.78, 42.88], [-8.93, 0.84, 42.76], [-8.93, 4.73, 42.76], [-7.2, 5.6, 41.27], [-8.93, 3.72, 41.29], [-8.93, 1.85, 41.29], [-7.2, 2.78, 39.69], [-8.93, 0.91, 39.67], [-8.93, 4.66, 39.67], [-7.2, 5.6, 38.09], [-8.93, 3.73, 38.09], [-8.93, 1.84, 38.09], [-7.19, 2.78, 36.51], [-8.93, 0.91, 36.51], [-8.93, 4.66, 36.51], [-7.19, 5.6, 34.91], [-8.93, 3.74, 34.95], [-8.93, 1.83, 34.95], [-7.19, 2.79, 33.34], [-8.93, 0.89, 33.33], [-8.93, 4.68, 33.33], [-7.22, 5.6, 31.54], [-8.92, 3.67, 31.94], [-8.92, 1.9, 31.94]], "relaxed_positions_A": [[-1.59, 2.84, 7.52], [-4.91, 0.01, 9.08], [-1.68, 0.01, 9.11], [-2.94, 0.01, 9.09], [-3.77, 2.82, 10.76], [-1.44, 5.64, 12.33], [-5.2, 2.82, 13.96], [-1.96, 2.82, 13.96], [-3.23, 2.82, 13.96], [-3.76, 0.0, 15.59], [-1.44, 2.82, 17.21], [-5.2, 0.0, 18.84], [-1.96, 0.0, 18.84], [-3.23, 0.0, 18.84], [-3.76, 2.82, 20.47], [-1.44, 5.64, 22.1], [-5.2, 2.82, 23.72], [-1.96, 2.82, 23.72], [-3.23, 2.82, 23.72], [-3.87, 5.63, 25.45], [-1.48, 2.8, 26.74], [-5.63, 5.61, 29.07], [-2.42, 5.61, 28.67], [-3.68, 5.61, 28.79], [-3.71, 2.79, 29.36], [-6.79, 2.84, 7.52], [-10.11, 0.01, 9.08], [-6.88, 0.01, 9.11], [-8.14, 0.01, 9.09], [-8.97, 2.82, 10.76], [-6.64, 5.64, 12.33], [0.0, 2.82, 13.96], [-7.16, 2.82, 13.96], [-8.43, 2.82, 13.96], [-8.96, 0.0, 15.59], [-6.64, 2.82, 17.21], [0.0, 0.0, 18.84], [-7.16, 0.0, 18.84], [-8.43, 0.0, 18.84], [-8.96, 2.82, 20.47], [-6.64, 5.64, 22.1], [0.0, 2.82, 23.72], [-7.16, 2.82, 23.72], [-8.43, 2.82, 23.72], [-8.89, 5.63, 25.47], [-6.57, 2.8, 27.1], [-0.46, 5.61, 28.68], [-7.6, 5.61, 28.95], [-8.86, 5.61, 28.82], [-9.41, 2.79, 29.21], [-0.27, 2.79, 42.89], [-2.01, 0.84, 42.77], [-2.01, 4.73, 42.77], [-0.27, 5.6, 41.28], [-2.0, 3.72, 41.3], [-2.01, 1.85, 41.3], [-0.27, 2.79, 39.7], [-2.01, 0.92, 39.68], [-2.01, 4.66, 39.68], [-0.27, 5.61, 38.1], [-2.01, 3.73, 38.1], [-2.01, 1.84, 38.1], [-0.27, 2.79, 36.53], [-2.01, 0.92, 36.51], [-2.01, 4.66, 36.51], [-0.28, 5.61, 34.93], [-2.01, 3.74, 34.93], [-2.01, 1.83, 34.93], [-0.27, 2.79, 33.33], [-2.0, 0.89, 33.31], [-2.0, 4.68, 33.31], [-0.26, 5.61, 31.64], [-1.99, 3.67, 31.86], [-1.99, 1.91, 31.86], [-3.74, 2.79, 42.89], [-5.47, 0.84, 42.77], [-5.47, 4.73, 42.77], [-3.74, 5.6, 41.28], [-5.47, 3.72, 41.3], [-5.47, 1.85, 41.3], [-3.74, 2.79, 39.7], [-5.47, 0.92, 39.68], [-5.47, 4.66, 39.68], [-3.74, 5.61, 38.1], [-5.47, 3.73, 38.1], [-5.47, 1.84, 38.1], [-3.74, 2.79, 36.52], [-5.47, 0.92, 36.5], [-5.47, 4.66, 36.5], [-3.74, 5.61, 34.9], [-5.47, 3.74, 34.92], [-5.47, 1.83, 34.92], [-3.73, 2.79, 33.31], [-5.49, 0.89, 33.27], [-5.49, 4.69, 33.27], [-3.72, 5.61, 31.58], [-5.48, 3.65, 31.85], [-5.47, 1.92, 31.85], [-7.2, 2.79, 42.89], [-8.94, 0.84, 42.77], [-8.94, 4.73, 42.77], [-7.2, 5.6, 41.28], [-8.94, 3.72, 41.3], [-8.94, 1.85, 41.3], [-7.2, 2.79, 39.7], [-8.94, 0.92, 39.68], [-8.94, 4.66, 39.68], [-7.2, 5.61, 38.1], [-8.94, 3.73, 38.1], [-8.94, 1.84, 38.1], [-7.2, 2.79, 36.53], [-8.94, 0.92, 36.52], [-8.94, 4.66, 36.52], [-7.2, 5.61, 34.92], [-8.93, 3.74, 34.95], [-8.93, 1.83, 34.95], [-7.21, 2.79, 33.32], [-8.94, 0.89, 33.36], [-8.94, 4.68, 33.36], [-7.28, 5.61, 31.56], [-8.94, 3.69, 31.93], [-8.94, 1.88, 31.93]], "largest_force_eV_per_A": 0.064}, "notes_on_the_results": {"warnings": ["The slab of Cs₂PtC₂ carries a field, by which its levels are put 0.15 eV lower at the interface than in its middle. The values are less sure for that."]}, "run_times": ["structure search with the learned potential PET-MAD and D3 (122 atoms): 185 s on 16 vCPUs (AMD EPYC).", "r²SCAN+rVV10 potentials and edges of a bulk crystal in our DFT code (5 atoms): 6 s on 16 vCPUs (AMD EPYC).", "HSE06 band edges of a bulk crystal in our DFT code (5 atoms): 8 s on 16 vCPUs (AMD EPYC).", "r²SCAN+rVV10 relaxation of a slab in our DFT code (122 atoms): 1,257 s on 16 vCPUs (Intel Xeon).", "r²SCAN+rVV10 single point of a slab in our DFT code, 3 runs (50 to 122 atoms): 35 to 423 s each on 16 vCPUs (AMD EPYC, Intel Xeon).", "r²SCAN+rVV10 relaxation of a slab in our DFT code, 2 runs (50 to 72 atoms): 60 to 66 s each on 16 vCPUs (Intel Xeon)."]}